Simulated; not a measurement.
{"formula": "Gd2SiO4(CO3)", "space_group": "P-1", "property": "altermagnetism and spin splitting", "method": {"name": "r²SCAN", "program": "dft", "known_error": "Its classing of a given order agreed with a second analysis for all 137 antiferromagnets in our tests, so it is as sure as the calculated order and structure."}, "notes": ["The remaining notes are on the crystal's structure and ground state.", "The gap in r²SCAN is typically 20 to 30% too narrow, by our tests.", "r²SCAN can choose the wrong magnetic order, or give one to a crystal that really has none."], "structure": {"cell": {"a": 6.538, "b": 6.629, "c": 6.749, "alpha": 95.47, "beta": 116.58, "gamma": 92.09}, "sites": [["Gd", "2i", 0.2382, 0.3371, 0.3061], ["Gd", "2i", 0.249, 0.0878, 0.7965], ["Si", "2i", 0.2391, 0.8444, 0.2619], ["C", "2i", 0.3076, 0.591, 0.7669], ["O", "2i", 0.0129, 0.254, 0.9291], ["O", "2i", 0.1607, 0.7182, 0.7512], ["O", "2i", 0.1675, 0.0168, 0.4096], ["O", "2i", 0.236, 0.4082, 0.6646], ["O", "2i", 0.3792, 0.6736, 0.4118], ["O", "2i", 0.3814, 0.9685, 0.1592], ["O", "2i", 0.4772, 0.3555, 0.1211]], "relaxed_in": "r²SCAN", "starting_structure": "a guess, made by putting other elements into another crystal's structure, and relaxing or resizing it with learned potentials"}, "values": {"is_altermagnet": false, "largest_spin_moment_within_a_sphere_μB": 6.88}, "ground_state": {"method": "r²SCAN", "program": "dft", "energy_above_hull_meV_per_atom": 0, "magnetic_order": "antiferromagnetic"}, "notes_on_the_results": {"notes": ["In the calculated order, spins are opposed in all of the Gd2–Gd2 pairs at 3.54 Å and in all of the Gd1–Gd1 pairs at 3.69 Å. An element's sites are numbered as they come in the structure. The real crystal's pattern can be another.", "It isn't an altermagnet, since an inversion takes one spin's atoms to the other's, which makes the two spins' bands the same at every k-point. None of the orders that were searched is one."]}}